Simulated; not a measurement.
{"series": "Solutes and the host's own atoms diffusing along the Σ9 (114)[1-10] symmetric tilt boundary of Au (fcc)", "what_changes": "the moving element", "about": "These values are gathered from the members' own records, and the series may have further members that aren't given here. A pair of members is compared in the methods that have both. The methods disagree on it if two put it in opposite orders, each by more than any stated margin, and it's otherwise too close to tell if one is within that margin. Signs are counted likewise. A percentage is null where the mean size is within the margin. Agreement between methods doesn't show that they're right.", "quantities": [{"quantity": "activation energy in the easiest direction, in eV", "methods_and_checks": ["r²SCAN forms and saddles in the DFT code, from a learned potential's search, with the other methods as single points on those structures, scaled to their own lattices. They're at 0 K, with one defect in a small periodic cell. Each activation energy counts from the lowest state in its own cell, so a boundary that binds the mover can have a higher one than the crystal and still carry more. H, B, C, N and O were made to travel only as interstitials. This sort missed its lab check, of activation energies in metals. Differences between guests in one metal were off by 0.41 eV, or 148% of their measured size. Differences between metals' self-diffusion were off by 0.50 eV, or 54% of their measured size. Most guests' measurements are of the triple product, which includes segregation, and were compared with the route's top over the guest in the perfect crystal. The median of three of our higher-energy boundaries stood for a polycrystal. Each was taken in its easiest direction, though a real polycrystal needs the harder ones too."], "members": [{"member": "H", "r²SCAN": 0.1, "PBEsol": 0.14, "RPBE": 0.08}, {"member": "C", "r²SCAN": 0.22, "PBEsol": 0.26, "RPBE": 0.22}, {"member": "O", "r²SCAN": 0.26, "PBEsol": 0.24, "RPBE": 0.24}, {"member": "Au's own atoms", "r²SCAN": 0.57, "PBEsol": 0.78, "RPBE": 0.41}], "agreement": {"margin": 0.05, "all methods": {"on_each_member's_sign": {"agree": 4, "disagree": 0}, "on_each_pair's_order": {"agree": 5, "disagree": 0, "too_close_to_tell": 1}}, "PBEsol against r²SCAN": {"on_each_member's_sign": {"agree": 4, "disagree": 0}, "on_each_pair's_order": {"agree": 5, "disagree": 0, "too_close_to_tell": 1}, "mean_difference": 0.0675, "mean_absolute_difference_as_percent_of_the_mean_size": 27.0, "mean_absolute_difference_in_changes_between_members_as_percent_of_their_mean_size": 47.6}, "RPBE against r²SCAN": {"on_each_member's_sign": {"agree": 4, "disagree": 0}, "on_each_pair's_order": {"agree": 5, "disagree": 0, "too_close_to_tell": 1}, "mean_difference": -0.05, "mean_absolute_difference_as_percent_of_the_mean_size": 17.4, "mean_absolute_difference_in_changes_between_members_as_percent_of_their_mean_size": 33.1}}}, {"quantity": "segregation energy of the lowest state, in eV (negative where it's bound)", "methods_and_checks": ["r²SCAN forms and saddles in the DFT code, from a learned potential's search, with the other methods as single points on those structures, scaled to their own lattices. They're at 0 K, with one defect in a small periodic cell. Each activation energy counts from the lowest state in its own cell, so a boundary that binds the mover can have a higher one than the crystal and still carry more. H, B, C, N and O were made to travel only as interstitials. This sort missed its lab check, of activation energies in metals. Differences between guests in one metal were off by 0.41 eV, or 148% of their measured size. Differences between metals' self-diffusion were off by 0.50 eV, or 54% of their measured size. Most guests' measurements are of the triple product, which includes segregation, and were compared with the route's top over the guest in the perfect crystal. The median of three of our higher-energy boundaries stood for a polycrystal. Each was taken in its easiest direction, though a real polycrystal needs the harder ones too."], "members": [{"member": "H", "r²SCAN": -0.22, "PBEsol": -0.25, "RPBE": -0.19}, {"member": "C", "r²SCAN": -0.53, "PBEsol": -0.7, "RPBE": -0.44}, {"member": "O", "r²SCAN": -0.47, "PBEsol": -0.56, "RPBE": -0.37}], "agreement": {"margin": 0.05, "all methods": {"on_each_member's_sign": {"agree": 3, "disagree": 0}, "on_each_pair's_order": {"agree": 3, "disagree": 0}}, "PBEsol against r²SCAN": {"on_each_member's_sign": {"agree": 3, "disagree": 0}, "on_each_pair's_order": {"agree": 3, "disagree": 0}, "mean_difference": -0.0967, "mean_absolute_difference_as_percent_of_the_mean_size": 23.8, "mean_absolute_difference_in_changes_between_members_as_percent_of_their_mean_size": 45.2}, "RPBE against r²SCAN": {"on_each_member's_sign": {"agree": 3, "disagree": 0}, "on_each_pair's_order": {"agree": 3, "disagree": 0}, "mean_difference": 0.0733, "mean_absolute_difference_as_percent_of_the_mean_size": 18.0, "mean_absolute_difference_in_changes_between_members_as_percent_of_their_mean_size": 22.6}}}, {"quantity": "activation energy in the easiest direction less the perfect crystal's, in eV", "methods_and_checks": ["r²SCAN forms and saddles in the DFT code, from a learned potential's search, with the other methods as single points on those structures, scaled to their own lattices. They're at 0 K, with one defect in a small periodic cell. Each activation energy counts from the lowest state in its own cell, so a boundary that binds the mover can have a higher one than the crystal and still carry more. H, B, C, N and O were made to travel only as interstitials. This sort missed its lab check, of activation energies in metals. Differences between guests in one metal were off by 0.41 eV, or 148% of their measured size. Differences between metals' self-diffusion were off by 0.50 eV, or 54% of their measured size. Most guests' measurements are of the triple product, which includes segregation, and were compared with the route's top over the guest in the perfect crystal. The median of three of our higher-energy boundaries stood for a polycrystal. Each was taken in its easiest direction, though a real polycrystal needs the harder ones too."], "members": [{"member": "H", "r²SCAN": -0.07, "PBEsol": 0.01, "RPBE": -0.06}, {"member": "C", "r²SCAN": -0.31, "PBEsol": -0.25, "RPBE": -0.27}, {"member": "O", "r²SCAN": -0.3, "PBEsol": -0.39, "RPBE": -0.32}, {"member": "Au's own atoms", "r²SCAN": -0.37, "PBEsol": -0.5, "RPBE": -0.35}], "agreement": {"margin": 0.05, "all methods": {"on_each_member's_sign": {"agree": 3, "disagree": 0, "too_close_to_tell": 1}, "on_each_pair's_order": {"agree": 4, "disagree": 0, "too_close_to_tell": 2}}, "PBEsol against r²SCAN": {"on_each_member's_sign": {"agree": 3, "disagree": 0, "too_close_to_tell": 1}, "on_each_pair's_order": {"agree": 5, "disagree": 0, "too_close_to_tell": 1}, "mean_difference": -0.02, "mean_absolute_difference_as_percent_of_the_mean_size": 34.3, "mean_absolute_difference_in_changes_between_members_as_percent_of_their_mean_size": 85.7}, "RPBE against r²SCAN": {"on_each_member's_sign": {"agree": 4, "disagree": 0}, "on_each_pair's_order": {"agree": 4, "disagree": 0, "too_close_to_tell": 2}, "mean_difference": 0.0125, "mean_absolute_difference_as_percent_of_the_mean_size": 8.6, "mean_absolute_difference_in_changes_between_members_as_percent_of_their_mean_size": 20.9}}}, {"quantity": "activation energy of that mover's dilute flux in the easiest direction less the perfect crystal's, in eV (with the segregation energy counted)", "methods_and_checks": ["r²SCAN forms and saddles in the DFT code, from a learned potential's search, with the other methods as single points on those structures, scaled to their own lattices. They're at 0 K, with one defect in a small periodic cell. Each activation energy counts from the lowest state in its own cell, so a boundary that binds the mover can have a higher one than the crystal and still carry more. H, B, C, N and O were made to travel only as interstitials. This sort missed its lab check, of activation energies in metals. Differences between guests in one metal were off by 0.41 eV, or 148% of their measured size. Differences between metals' self-diffusion were off by 0.50 eV, or 54% of their measured size. Most guests' measurements are of the triple product, which includes segregation, and were compared with the route's top over the guest in the perfect crystal. The median of three of our higher-energy boundaries stood for a polycrystal. Each was taken in its easiest direction, though a real polycrystal needs the harder ones too."], "members": [{"member": "H", "r²SCAN": -0.29, "PBEsol": -0.24, "RPBE": -0.25}, {"member": "C", "r²SCAN": -0.84, "PBEsol": -0.96, "RPBE": -0.71}, {"member": "O", "r²SCAN": -0.77, "PBEsol": -0.95, "RPBE": -0.69}], "agreement": {"margin": 0.05, "all methods": {"on_each_member's_sign": {"agree": 3, "disagree": 0}, "on_each_pair's_order": {"agree": 2, "disagree": 0, "too_close_to_tell": 1}}, "PBEsol against r²SCAN": {"on_each_member's_sign": {"agree": 3, "disagree": 0}, "on_each_pair's_order": {"agree": 2, "disagree": 0, "too_close_to_tell": 1}, "mean_difference": -0.0833, "mean_absolute_difference_as_percent_of_the_mean_size": 18.4, "mean_absolute_difference_in_changes_between_members_as_percent_of_their_mean_size": 41.8}, "RPBE against r²SCAN": {"on_each_member's_sign": {"agree": 3, "disagree": 0}, "on_each_pair's_order": {"agree": 2, "disagree": 0, "too_close_to_tell": 1}, "mean_difference": 0.0833, "mean_absolute_difference_as_percent_of_the_mean_size": 13.2, "mean_absolute_difference_in_changes_between_members_as_percent_of_their_mean_size": 16.4}}}]}